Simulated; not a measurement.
{"material": "amorphous Si₅₇Sc₂₄La₁₉ oxynitride with 27% N", "family": "silicate, aluminate and oxynitride glasses", "design": {"Al": 0, "Mg": 0, "Sr": 0, "La": 19, "Y": 0, "Sc": 24, "Ta": 0, "Ti": 0, "nitrogen": 27}, "nominal_atomic_percent": {"Si": 22.16, "Sc": 9.33, "La": 7.38, "O": 44.62, "N": 16.5}, "method": "One small cell of this glass, which a learned potential quenched from the melt. r²SCAN in the DFT code relaxed the atoms without spin, in a cell whose volume the potential had set, and HSE06 was run on the result. A gap lies between a cell's highest filled and lowest empty levels at Γ, so tail and defect states count. The formation energy is from the elements' crystals and O₂ and N₂ molecules, with no correction. The quench is many orders of magnitude faster than any real melt's, and the glass has no hydrogen or pores, so a deposited film may be denser or lighter. This composition may crystallise, unmix or lose nitrogen when it is really melted.", "check_against_measurements": "None of these values has been checked against measurements.", "atoms_in_the_cell": {"La": 6, "N": 13, "O": 36, "Sc": 7, "Si": 18}, "shows_crystalline_order": false, "formation_energy_ev_per_atom": -2.703, "r2scan_gap_ev": 3.556, "hse06_gap_ev": 4.683, "relaxation": {"converged": true, "steps": 8, "energy_change_ev": -0.175, "largest_force_left_ev_per_angstrom": 0.041}, "structure_from_the_learned_potential": {"cubic_cell_side_angstrom": 10.212, "positions_angstrom": {"La": [[3.399, 7.07, 7.58], [6.517, 7.066, 2.37], [4.196, 0.766, 2.658], [7.838, 1.548, 5.965], [2.419, 0.728, 9.042], [6.748, 5.345, 8.532]], "N": [[9.748, 9.985, 4.9], [1.739, 0.229, 6.641], [3.958, 0.268, 4.975], [0.866, 4.924, 5.138], [5.561, 8.104, 5.841], [7.642, 4.175, 1.858], [2.012, 7.11, 1.645], [5.518, 7.909, 8.578], [9.273, 2.275, 3.462], [1.672, 1.581, 3.923], [6.726, 1.78, 2.024], [0.122, 5.002, 1.762], [7.708, 7.456, 7.079]], "O": [[4.843, 0.129, 9.723], [2.662, 9.879, 1.269], [6.654, 8.914, 0.746], [8.075, 8.771, 2.932], [9.274, 3.948, 9.688], [9.265, 5.475, 7.579], [8.198, 6.195, 0.165], [2.574, 4.697, 2.97], [6.962, 3.169, 4.486], [0.742, 6.323, 9.58], [5.868, 2.617, 7.034], [5.999, 5.432, 6.292], [3.834, 2.6, 9.428], [7.858, 0.953, 9.589], [3.075, 7.776, 4.974], [0.113, 7.524, 3.952], [4.436, 5.256, 9.077], [2.798, 2.679, 6.016], [4.392, 3.02, 3.729], [5.001, 8.79, 3.288], [6.437, 3.283, 9.744], [4.968, 5.626, 3.403], [0.318, 1.225, 9.537], [9.281, 9.094, 9.858], [2.465, 8.474, 9.329], [8.857, 2.906, 7.344], [6.593, 10.203, 7.363], [1.14, 3.829, 7.716], [4.758, 3.905, 1.313], [7.743, 6.512, 4.561], [2.4, 4.575, 0.375], [10.108, 10.041, 2.466], [3.265, 5.032, 6.441], [9.359, 0.018, 7.467], [4.374, 7.924, 0.755], [0.332, 7.983, 6.837]], "Sc": [[5.977, 1.543, 8.719], [8.034, 10.211, 1.297], [9.49, 7.348, 8.783], [0.758, 3.744, 3.39], [9.57, 6.423, 5.692], [5.006, 3.7, 5.66], [2.0, 6.628, 3.689]], "Si": [[5.36, 8.804, 9.98], [4.366, 8.822, 4.796], [6.409, 8.598, 7.311], [1.92, 4.12, 6.27], [2.751, 8.331, 0.75], [7.724, 2.852, 3.083], [0.136, 0.977, 3.691], [2.526, 1.108, 5.395], [4.141, 4.365, 2.897], [9.757, 3.985, 8.11], [9.284, 0.34, 9.082], [8.937, 4.849, 0.832], [0.314, 9.602, 6.439], [1.326, 5.787, 0.795], [6.725, 6.803, 5.777], [3.79, 4.102, 9.971], [9.536, 8.876, 3.572], [6.414, 3.205, 1.122]]}}, "structure_relaxed_by_dft": {"cubic_cell_side_angstrom": 10.212, "positions_angstrom": {"La": [[3.371, 7.094, 7.564], [6.494, 7.056, 2.379], [4.205, 0.766, 2.617], [7.872, 1.565, 5.988], [2.395, 0.721, 9.064], [6.787, 5.172, 8.422]], "N": [[9.733, 9.974, 4.901], [1.713, 0.221, 6.647], [3.926, 0.258, 4.948], [0.899, 4.892, 5.16], [5.59, 8.149, 5.8], [7.636, 4.171, 1.878], [2.015, 7.086, 1.62], [5.381, 8.041, 8.526], [9.265, 2.291, 3.503], [1.627, 1.604, 3.963], [6.731, 1.767, 2.058], [0.113, 4.996, 1.762], [7.66, 7.498, 7.159]], "O": [[4.873, 0.181, 9.835], [2.621, 9.869, 1.27], [6.68, 8.842, 0.705], [8.077, 8.729, 2.906], [9.278, 3.962, 9.673], [9.282, 5.481, 7.55], [8.149, 6.164, 0.143], [2.578, 4.662, 2.953], [6.956, 3.174, 4.504], [0.691, 6.318, 9.582], [5.934, 2.755, 7.091], [6.005, 5.469, 6.248], [3.858, 2.607, 9.383], [7.843, 0.936, 9.597], [3.091, 7.768, 4.915], [0.132, 7.521, 3.955], [4.515, 5.268, 9.127], [2.812, 2.649, 6.046], [4.409, 3.014, 3.756], [5.015, 8.808, 3.264], [6.46, 3.234, 9.777], [4.973, 5.602, 3.391], [0.294, 1.216, 9.543], [9.266, 9.093, 9.857], [2.464, 8.468, 9.323], [8.941, 2.927, 7.33], [6.525, 0.062, 7.35], [1.194, 3.877, 7.742], [4.754, 3.879, 1.318], [7.79, 6.53, 4.602], [2.387, 4.573, 0.302], [10.071, 10.049, 2.472], [3.334, 5.0, 6.42], [9.325, 0.001, 7.471], [4.372, 7.943, 0.775], [0.309, 7.974, 6.83]], "Sc": [[5.938, 1.554, 8.74], [8.027, 10.134, 1.262], [9.418, 7.324, 8.801], [0.783, 3.714, 3.42], [9.629, 6.416, 5.686], [5.06, 3.742, 5.63], [2.015, 6.623, 3.658]], "Si": [[5.332, 8.828, 9.993], [4.365, 8.83, 4.765], [6.359, 8.661, 7.302], [1.981, 4.101, 6.293], [2.742, 8.331, 0.742], [7.719, 2.847, 3.104], [0.106, 0.974, 3.7], [2.506, 1.101, 5.405], [4.148, 4.339, 2.901], [9.813, 4.017, 8.119], [9.268, 0.334, 9.077], [8.919, 4.845, 0.837], [0.288, 9.594, 6.444], [1.314, 5.769, 0.779], [6.757, 6.852, 5.804], [3.81, 4.1, 9.962], [9.538, 8.867, 3.569], [6.425, 3.179, 1.144]]}}, "run_times": ["a learned potential's quench at 7 K/ps in LAMMPS, 4 melts to a run, 4 runs (399 to 401 atoms): 4,302 to 4,698 s each on 4 vCPUs (AMD EPYC).", "a learned potential's quench of 6 small cells in LAMMPS (80 atoms): 259 s on 4 vCPUs (AMD EPYC).", "r²SCAN relaxation, 6 runs (80 to 82 atoms): 36 to 110 s each on 16 vCPUs (AMD EPYC, Intel Xeon).", "r²SCAN single point, 6 runs (80 to 82 atoms): 6 to 15 s each on 16 vCPUs (AMD EPYC, Intel Xeon).", "HSE06 single point, 6 runs (80 to 82 atoms): 20 to 42 s each on 16 vCPUs (AMD EPYC, Intel Xeon)."]}